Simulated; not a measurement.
{"material": "P6₃cm GdInO₃(10-10) on P2₁/c As₂Se₃(010)", "family": "junctions of semiconductors and insulators", "design": {"substrate": "As2Se3", "film": "GdInO3", "fit": 1}, "method": "One abrupt interface between two stoichiometric slabs in vacuum, at 0 K, with the film strained to the substrate. Indices are on the axes of each space group's standard setting. Each crystal was relaxed beforehand in r²SCAN+rVV10 in VASP. The learned potential PET-MAD ranked its faces and endings, and with D3 chose the arrangement, and but for magnetic metals and some other magnets set the film's thinning and inner displacements and each slab's far face, which DFT holds as they are. r²SCAN+rVV10 in our DFT code (PAW, 480 eV, dipole correction) relaxed up to 6 Å on each side of the interface, and the same atoms of each slab alone, for up to three pairs of endings. The values are those of the pair with the highest work of separation less the cost of its two cuts, which is the potential's less what the bare slabs gain in DFT. Band edges are those of the unstrained bulk crystals in HSE06, plus any spin–orbit shift from r²SCAN in VASP, lined up by the atoms' potentials in each slab's middle, and followed to the interface along any field there.", "check_against_measurements": {"summary": "The valence offsets were compared with published measurements on 103 pairs, whatever face was measured, and the conduction offsets on 40, many of them derived from measured gaps. They were 0.91 and 0.93 eV off (root mean square). Half of the valence offsets were within 0.38 eV, but 19 missed by over 1 eV, and the worst by 3.9 eV. Sorted afterwards, those with a face that is said to be made neutral by a partly filled plane, or with a warning of a field, did no better than predicting no change, and those with a gap of over 6 eV were about 1.2 eV off. The work and the dipole are unchecked. About a fifth of the library was added after this comparison: most of its magnets, ordered alloys and semimetals, every crystal of over 24 atoms, and those with Pr, Nd or a noble gas.", "properties": {"valence offset": {"bar": "missed, with a mean error in a change of 0.92 eV, against a bar of 0.35 and 1.76 for predicting no change", "least_change_taken_as_resolved": "0.95 eV"}, "conduction offset": {"bar": "missed, with a mean error in a change of 0.70 eV, against a bar of 0.35 and 1.42 for predicting no change", "least_change_taken_as_resolved": "0.95 eV"}}}, "known_limit": "Where our DFT code holds a lanthanide's 4f shell in the core, it uses pslibrary's PAW files with an added f projector. That projector was set by agreement with VASP, so a repeat in VASP isn't wholly independent.", "warnings": ["The 4f electrons of Gd are held in the core, as for a trivalent atom, by pslibrary's PAW files with an added f projector that was set by agreement with VASP.", "Only those faces of GdInO₃ that have small cells were tried, so it may have one of lower energy.", "Nothing tests how far the two crystals would react in time, or whether this interface could be grown. Other faces, endings or oxygen contents can give very different values."], "substrate": {"formula": "As2Se3", "space_group": "P2_1/c", "lattice_lengths_A": [4.306, 9.982, 12.828], "face": "(010)", "cells_in_the_ending": 1, "outer_planes_before_relaxing": "Se₂, As₂Se at 1.0 Å, As₂Se at 2.2 Å, Se₂ at 3.0 Å", "on_the_relaxed_bare_face": "each element's outermost atom lies at a depth of 0.0 Å for Se and 0.8 Å for As", "hse06_gap_eV": 1.96, "r2scan_rvv10_gap_without_spin_orbit_coupling_eV": 1.47, "spin_orbit_coupling_included": true, "bare_ionisation_energy_eV": 5.66, "bare_electron_affinity_eV": 3.69}, "film": {"formula": "GdInO3", "space_group": "P6_3cm", "lattice_lengths_A": [6.323, 6.323, 12.297], "face": "(10-10)", "cells_in_the_ending": 1, "outer_planes_before_relaxing": "Gd₂In₂O₄, O₂ at 0.3 Å, Gd₂In₂O₄ at 1.9 Å, O₂ at 2.1 Å", "on_the_relaxed_bare_face": "each element's outermost atom lies at a depth of 0.0 Å for O, 0.3 Å for In and 0.3 Å for Gd", "note": "The lattice lengths are the unstrained crystal's, and the bare levels the strained film's.", "hse06_gap_eV": 3.54, "r2scan_rvv10_gap_without_spin_orbit_coupling_eV": 2.57, "spin_orbit_coupling_included": true, "bare_ionisation_energy_eV": 6.41, "bare_electron_affinity_eV": 2.87}, "fit": "2 cells of GdInO₃(10-10) on 3 of As₂Se₃(010), with [0001] along [101], in 156.6 Å² and 390 atoms; the film is strained by +2.2% and −1.5% in the plane and −0.2% along its normal", "values": {"valence_offset_eV": -0.71, "conduction_offset_eV": 0.86, "work_of_separation_J_per_m2": 0.43, "shortest_distance_across_A": 2.76, "interface_dipole_eV": 0.03, "alignment": "straddling (type I), with the lower conduction edge in As₂Se₃ and the higher valence edge in As₂Se₃"}, "standard_errors": {}, "definitions": {"valence_offset_eV": "The film's valence edge less the substrate's.", "conduction_offset_eV": "The film's conduction edge less the substrate's.", "work_of_separation_J_per_m2": "The energy to part the interface into two relaxed slabs, with the film still strained.", "shortest_distance_across_A": "The shortest distance between an atom of the substrate and one of the film.", "interface_dipole_eV": "How far joining raises the film's levels against the substrate's, from where a common vacuum level puts them."}, "search": ["the learned potential PET-MAD, with D3's dispersion, relaxed 48 placings of 3 pairs of endings, and has a work of separation of 0.47 J/m² for this one", "As₂Se₃ ends, before relaxing and in one cell of its face, in Se₂, As₂Se at 1.0 Å, As₂Se at 2.2 Å, Se₂ at 3.0 Å", "GdInO₃ ends, before relaxing and in one cell of its face, in Gd₂In₂O₄, O₂ at 0.3 Å, Gd₂In₂O₄ at 1.9 Å, O₂ at 2.1 Å", "the potential has no spin, and was given Y in place of Gd"], "other_endings": ["in the same DFT with GdInO₃ ending in Gd₂In₂O₆, Gd₂In₂O₄ at 1.8 Å, O₂ at 2.0 Å, which ranks 0.03 J/m² behind: valence offset −0.72 eV, conduction offset +0.86 eV, dipole +0.01 eV and work of separation 0.41 J/m², with a bare ionisation energy of 6.39 eV for GdInO₃ and O–Se nearest across (its joined cell's furthest atom, of Se, moved 0.52 Å)", "in the same DFT with GdInO₃ ending in Gd₂In₂O₄, O₂ at 0.3 Å, Gd₂In₂O₆ at 2.0 Å, which ranks 0.03 J/m² behind: valence offset −0.79 eV, conduction offset +0.79 eV, dipole −0.03 eV and work of separation 0.40 J/m², with a bare ionisation energy of 6.42 eV for GdInO₃ and O–Se nearest across (its joined cell's furthest atom, of Se, moved 0.55 Å)"], "bonding": "shortest distance across 2.76 Å (O–Se, the film's atom first); contacts within 1.17 times their covalent radii and 0.7 Å of both atoms' shortest: In–Se 1.3 per nm² at 2.85–3.03 Å, Gd–Se 2.6 per nm² at 3.13–3.45 Å, Gd–As 0.6 per nm² at 3.28 Å", "structure": {"cell_A": [[-0.109, 12.122, 0.0], [-12.919, 0.0, 0.0], [0.0, 0.0, 60.48]], "symbols": "Se Se As As Se Se As As Se Se Se Se As As Se Se As As Se Se Se Se As As Se Se As As Se Se Se Se As As Se Se As As Se Se Se Se As As Se Se As As Se Se Se Se As As Se Se As As Se Se Se Se As As Se Se As As Se Se Se Se As As Se Se As As Se Se Se Se As As Se Se As As Se Se Se Se As As Se Se As As Se Se Se Se As As Se Se As As Se Se Se Se As As Se Se As As Se Se Se Se As As Se Se As As Se Se Se Se As As Se Se As As Se Se Se Se As As Se Se As As Se Se Gd Gd In In O O O O O O O O Gd Gd O O In In O O O O In In Gd Gd O O O O Gd Gd In In O O O O O O O O Gd Gd O O In In O O O O In In Gd Gd O O O O Gd Gd In In O O O O O O O O Gd Gd O O In In O O O O In In Gd Gd O O O O Gd Gd In In O O O O O O O O Gd Gd O O In In O O O O In In Gd Gd O O O O Gd Gd In In O O O O O O O O Gd Gd O O In In O O O O In In Gd Gd O O O O Gd Gd In In O O O O O O O O Gd Gd O O In In O O O O In In Gd Gd O O O O Gd Gd In In O O O O O O O O Gd Gd O O In In O O O O In In Gd Gd O O O O Gd Gd In In O O O O O O O O Gd Gd O O In In O O O O In In Gd Gd O O O O", "substrate_atoms": 150, "positions_from_the_learned_potential_A": [[-6.3, 10.37, 7.65], [-6.23, 4.96, 7.8], [-4.76, 12.05, 8.5], [-4.67, 3.3, 8.64], [-8.28, 7.64, 8.69], [-6.08, 1.57, 9.63], [-6.87, 9.35, 9.73], [-6.87, 6.02, 9.85], [-8.44, 11.0, 10.55], [-8.4, 4.33, 10.73], [-4.49, 7.92, 12.63], [-4.44, 1.18, 12.91], [-6.0, 6.2, 13.48], [-6.0, 2.86, 13.7], [-6.81, 10.65, 13.74], [-4.6, 4.59, 14.7], [-8.21, 8.92, 14.75], [-8.1, 0.13, 14.97], [-6.64, 7.25, 15.53], [-6.59, 1.86, 15.81], [-6.44, 10.26, 17.62], [-6.39, 4.88, 17.91], [-4.93, 11.99, 18.47], [-4.82, 3.2, 18.69], [-8.43, 7.53, 18.73], [-6.22, 1.47, 19.69], [-7.02, 9.26, 19.74], [-7.03, 5.93, 19.96], [-8.59, 10.94, 20.52], [-8.54, 4.2, 20.81], [-4.49, 7.92, 22.61], [-4.44, 1.18, 22.9], [-6.0, 6.2, 23.46], [-6.0, 2.86, 23.68], [-6.81, 10.65, 23.72], [-4.6, 4.59, 24.68], [-8.21, 8.92, 24.73], [-8.1, 0.13, 24.95], [-6.64, 7.25, 25.51], [-6.59, 1.86, 25.8], [-6.14, 10.33, 27.79], [-6.3, 4.97, 27.68], [-4.66, 12.02, 28.72], [-4.79, 3.2, 28.32], [-8.3, 7.64, 28.86], [-6.08, 1.55, 29.61], [-6.96, 9.36, 29.84], [-6.65, 6.03, 29.84], [-8.55, 11.12, 30.38], [-8.03, 4.32, 30.85], [-1.99, 10.37, 7.65], [-1.93, 4.96, 7.8], [-0.45, 12.05, 8.5], [-0.37, 3.3, 8.64], [-3.98, 7.64, 8.69], [-1.77, 1.57, 9.63], [-2.56, 9.35, 9.73], [-2.56, 6.02, 9.85], [-4.14, 11.0, 10.55], [-4.09, 4.33, 10.73], [-0.18, 7.92, 12.63], [-0.13, 1.18, 12.91], [-1.69, 6.2, 13.48], [-1.7, 2.86, 13.7], [-2.5, 10.65, 13.74], [-0.29, 4.59, 14.7], [-3.91, 8.92, 14.75], [-3.79, 0.13, 14.97], [-2.34, 7.25, 15.53], [-2.28, 1.86, 15.81], [-2.13, 10.26, 17.62], [-2.08, 4.88, 17.91], [-0.63, 11.99, 18.47], [-0.51, 3.2, 18.69], [-4.12, 7.53, 18.73], [-1.91, 1.47, 19.69], [-2.72, 9.26, 19.74], [-2.72, 5.93, 19.96], [-4.29, 10.94, 20.52], [-4.23, 4.2, 20.81], [-0.18, 7.92, 22.61], [-0.13, 1.18, 22.9], [-1.69, 6.2, 23.46], [-1.7, 2.86, 23.68], [-2.5, 10.65, 23.72], [-0.29, 4.59, 24.68], [-3.91, 8.92, 24.73], [-3.79, 0.13, 24.95], [-2.34, 7.25, 25.51], [-2.28, 1.86, 25.8], [-1.95, 10.31, 27.78], [-1.78, 4.91, 27.97], [-0.45, 12.03, 28.54], [-0.28, 3.25, 28.93], [-3.92, 7.68, 28.84], [-1.76, 1.48, 29.8], [-2.48, 9.32, 29.94], [-2.67, 5.93, 29.93], [-4.09, 10.91, 30.81], [-4.33, 4.26, 30.42], [-10.61, 10.37, 7.65], [-10.54, 4.96, 7.8], [-9.07, 12.05, 8.5], [-8.98, 3.3, 8.64], [-12.59, 7.64, 8.69], [-10.39, 1.57, 9.63], [-11.17, 9.35, 9.73], [-11.17, 6.02, 9.85], [-12.75, 11.0, 10.55], [-12.7, 4.33, 10.73], [-8.8, 7.92, 12.63], [-8.74, 1.18, 12.91], [-10.3, 6.2, 13.48], [-10.31, 2.86, 13.7], [-11.11, 10.65, 13.74], [-8.91, 4.59, 14.7], [-12.52, 8.92, 14.75], [-12.4, 0.13, 14.97], [-10.95, 7.25, 15.53], [-10.89, 1.86, 15.81], [-10.75, 10.26, 17.62], [-10.69, 4.88, 17.91], [-9.24, 11.99, 18.47], [-9.12, 3.2, 18.69], [-12.74, 7.53, 18.73], [-10.53, 1.47, 19.69], [-11.33, 9.26, 19.74], [-11.34, 5.93, 19.96], [-12.9, 10.94, 20.52], [-12.85, 4.2, 20.81], [-8.8, 7.92, 22.61], [-8.74, 1.18, 22.9], [-10.3, 6.2, 23.46], [-10.31, 2.86, 23.68], [-11.11, 10.65, 23.72], [-8.91, 4.59, 24.68], [-12.52, 8.92, 24.73], [-12.4, 0.13, 24.95], [-10.95, 7.25, 25.51], [-10.89, 1.86, 25.8], [-10.65, 10.38, 27.53], [-10.56, 5.05, 28.16], [-9.03, 0.02, 28.31], [-8.92, 3.41, 28.77], [-12.6, 7.62, 28.93], [-10.3, 1.6, 29.69], [-11.04, 9.36, 29.69], [-11.26, 6.06, 30.24], [-12.52, 11.05, 30.58], [-12.81, 4.34, 31.04], [-12.18, 11.95, 52.57], [-12.06, 5.89, 52.57], [-1.02, 3.17, 52.66], [-3.79, 9.24, 52.66], [-11.89, 3.65, 52.8], [-12.31, 9.7, 52.8], [-0.92, 1.16, 52.82], [-3.84, 7.22, 52.83], [-1.34, 5.17, 52.71], [-3.51, 11.24, 52.71], [-4.58, 1.08, 51.13], [-0.18, 7.14, 51.12], [-2.36, 0.35, 51.08], [-2.39, 6.41, 51.08], [-2.37, 2.81, 50.99], [-2.43, 8.88, 51.0], [-4.45, 3.18, 51.02], [-0.35, 9.24, 51.02], [-4.42, 5.29, 50.8], [-0.43, 11.34, 50.79], [-3.62, 11.32, 49.35], [-1.23, 5.26, 49.35], [-3.52, 9.26, 49.19], [-1.28, 3.2, 49.18], [-5.63, 6.44, 49.15], [-5.59, 0.39, 49.16], [-5.65, 8.93, 49.22], [-5.6, 2.87, 49.22], [-3.41, 7.18, 49.05], [-1.35, 1.12, 49.05], [-2.46, 12.05, 47.4], [-2.4, 5.99, 47.4], [-4.53, 3.21, 47.4], [-0.27, 9.27, 47.4], [-2.4, 3.58, 47.4], [-2.41, 9.64, 47.4], [-4.33, 1.13, 47.4], [-0.43, 7.19, 47.4], [-4.72, 5.27, 47.4], [-0.13, 11.33, 47.4], [-1.35, 1.13, 45.73], [-3.41, 7.19, 45.73], [-12.04, 0.37, 45.58], [-12.09, 6.43, 45.58], [-12.08, 2.88, 45.58], [-12.09, 8.94, 45.58], [-1.29, 3.21, 45.58], [-3.5, 9.27, 45.58], [-1.23, 5.27, 45.42], [-3.62, 11.33, 45.43], [-0.39, 11.33, 43.91], [-4.46, 5.27, 43.91], [-0.27, 9.27, 43.76], [-4.52, 3.21, 43.76], [-2.4, 6.44, 43.76], [-2.35, 0.37, 43.76], [-2.4, 8.94, 43.76], [-2.39, 2.88, 43.76], [-0.18, 7.2, 43.61], [-4.58, 1.13, 43.61], [-12.14, 12.05, 41.94], [-12.09, 5.99, 41.94], [-1.3, 3.21, 41.94], [-3.5, 9.27, 41.94], [-12.09, 3.58, 41.93], [-12.1, 9.64, 41.94], [-1.1, 1.13, 41.94], [-3.66, 7.19, 41.94], [-1.49, 5.27, 41.94], [-3.36, 11.33, 41.94], [-4.58, 1.13, 40.26], [-0.18, 7.19, 40.26], [-2.35, 0.37, 40.11], [-2.4, 6.43, 40.11], [-2.39, 2.88, 40.11], [-2.4, 8.94, 40.12], [-4.52, 3.21, 40.11], [-0.27, 9.27, 40.11], [-4.46, 5.27, 39.96], [-0.39, 11.33, 39.96], [-3.62, 11.33, 38.45], [-1.23, 5.27, 38.45], [-3.5, 9.27, 38.3], [-1.29, 3.21, 38.29], [-5.63, 6.44, 38.29], [-5.58, 0.37, 38.29], [-5.63, 8.94, 38.29], [-5.62, 2.88, 38.29], [-3.41, 7.2, 38.14], [-1.35, 1.13, 38.14], [-2.46, 12.04, 36.53], [-2.4, 6.0, 36.54], [-4.52, 3.22, 36.51], [-0.3, 9.27, 36.5], [-2.4, 3.61, 36.49], [-2.43, 9.65, 36.47], [-4.34, 1.13, 36.49], [-0.43, 7.19, 36.5], [-4.73, 5.28, 36.5], [-0.13, 11.33, 36.55], [-1.35, 1.14, 34.94], [-3.4, 7.2, 34.9], [-12.08, 0.36, 34.68], [-12.07, 6.44, 34.66], [-12.09, 2.91, 34.73], [-12.1, 8.94, 34.71], [-1.24, 3.24, 34.7], [-3.55, 9.3, 34.63], [-1.2, 5.34, 34.57], [-3.64, 11.37, 34.55], [-0.68, 11.25, 33.29], [-4.23, 5.26, 33.14], [-0.51, 9.27, 32.99], [-4.29, 3.22, 33.04], [-2.35, 6.5, 33.11], [-2.38, 0.5, 33.09], [-2.58, 8.79, 32.82], [-2.23, 2.8, 32.94], [-0.22, 7.26, 32.75], [-4.51, 1.2, 32.85], [-5.72, 11.95, 52.57], [-5.6, 5.89, 52.57], [-7.48, 3.17, 52.66], [-10.25, 9.24, 52.66], [-5.43, 3.65, 52.8], [-5.85, 9.7, 52.8], [-7.38, 1.16, 52.82], [-10.3, 7.22, 52.83], [-7.8, 5.17, 52.71], [-9.97, 11.24, 52.71], [-11.04, 1.08, 51.13], [-6.64, 7.14, 51.12], [-8.82, 0.35, 51.08], [-8.85, 6.41, 51.08], [-8.83, 2.81, 50.99], [-8.89, 8.88, 51.0], [-10.91, 3.18, 51.02], [-6.81, 9.24, 51.02], [-10.88, 5.29, 50.8], [-6.89, 11.34, 50.79], [-10.08, 11.32, 49.35], [-7.69, 5.26, 49.35], [-9.98, 9.26, 49.19], [-7.74, 3.2, 49.18], [-12.08, 6.44, 49.15], [-12.05, 0.39, 49.16], [-12.11, 8.93, 49.22], [-12.06, 2.87, 49.22], [-9.87, 7.18, 49.05], [-7.81, 1.12, 49.05], [-8.91, 12.05, 47.4], [-8.86, 5.99, 47.4], [-10.99, 3.21, 47.4], [-6.73, 9.27, 47.4], [-8.86, 3.58, 47.4], [-8.87, 9.64, 47.4], [-10.79, 1.13, 47.4], [-6.88, 7.19, 47.4], [-11.18, 5.27, 47.4], [-6.59, 11.33, 47.4], [-7.81, 1.13, 45.73], [-9.87, 7.19, 45.73], [-5.58, 0.37, 45.58], [-5.63, 6.43, 45.58], [-5.62, 2.88, 45.58], [-5.63, 8.94, 45.58], [-7.75, 3.21, 45.58], [-9.96, 9.27, 45.58], [-7.69, 5.27, 45.42], [-10.08, 11.33, 45.43], [-6.85, 11.33, 43.91], [-10.92, 5.27, 43.91], [-6.73, 9.27, 43.76], [-10.98, 3.21, 43.76], [-8.86, 6.44, 43.76], [-8.81, 0.37, 43.76], [-8.86, 8.94, 43.76], [-8.85, 2.88, 43.76], [-6.64, 7.2, 43.61], [-11.04, 1.13, 43.61], [-5.69, 12.05, 41.94], [-5.63, 5.99, 41.94], [-7.76, 3.21, 41.94], [-9.96, 9.27, 41.94], [-5.63, 3.58, 41.93], [-5.64, 9.64, 41.94], [-7.56, 1.13, 41.94], [-10.11, 7.19, 41.94], [-7.95, 5.27, 41.94], [-9.82, 11.33, 41.94], [-11.04, 1.13, 40.26], [-6.64, 7.19, 40.26], [-8.81, 0.37, 40.11], [-8.86, 6.43, 40.11], [-8.85, 2.88, 40.11], [-8.86, 8.94, 40.12], [-10.98, 3.21, 40.11], [-6.73, 9.27, 40.11], [-10.92, 5.27, 39.96], [-6.85, 11.33, 39.96], [-10.08, 11.33, 38.45], [-7.69, 5.27, 38.45], [-9.96, 9.27, 38.3], [-7.75, 3.21, 38.29], [-12.09, 6.44, 38.29], [-12.04, 0.37, 38.29], [-12.09, 8.94, 38.29], [-12.08, 2.88, 38.29], [-9.87, 7.2, 38.14], [-7.81, 1.13, 38.14], [-8.91, 12.04, 36.53], [-8.86, 5.99, 36.53], [-10.97, 3.21, 36.51], [-6.75, 9.26, 36.5], [-8.85, 3.6, 36.48], [-8.88, 9.64, 36.47], [-10.78, 1.13, 36.5], [-6.89, 7.18, 36.48], [-11.18, 5.28, 36.52], [-6.58, 11.32, 36.52], [-7.79, 1.12, 34.91], [-9.88, 7.18, 34.91], [-5.61, 0.36, 34.64], [-5.61, 6.43, 34.62], [-5.63, 2.94, 34.71], [-5.64, 8.92, 34.69], [-7.72, 3.23, 34.67], [-10.01, 9.29, 34.65], [-7.69, 5.33, 34.53], [-10.11, 11.37, 34.57], [-7.08, 11.25, 33.18], [-10.75, 5.23, 33.14], [-6.95, 9.25, 32.99], [-10.85, 3.19, 32.99], [-8.87, 6.51, 33.07], [-8.88, 0.46, 33.11], [-9.02, 8.79, 32.89], [-8.8, 2.73, 32.97], [-6.72, 7.23, 32.72], [-11.03, 1.15, 32.85]], "relaxed_positions_A": [[-6.3, 10.37, 7.65], [-6.23, 4.96, 7.8], [-4.76, 12.05, 8.5], [-4.67, 3.3, 8.64], [-8.28, 7.64, 8.69], [-6.08, 1.57, 9.63], [-6.87, 9.35, 9.73], [-6.87, 6.02, 9.85], [-8.44, 11.0, 10.55], [-8.4, 4.33, 10.73], [-4.49, 7.92, 12.63], [-4.44, 1.18, 12.91], [-6.0, 6.2, 13.48], [-6.0, 2.86, 13.7], [-6.81, 10.65, 13.74], [-4.6, 4.59, 14.7], [-8.21, 8.92, 14.75], [-8.1, 0.13, 14.97], [-6.64, 7.25, 15.53], [-6.59, 1.86, 15.81], [-6.44, 10.26, 17.62], [-6.39, 4.88, 17.91], [-4.93, 11.99, 18.47], [-4.82, 3.2, 18.69], [-8.43, 7.53, 18.73], [-6.22, 1.47, 19.69], [-7.02, 9.26, 19.74], [-7.03, 5.93, 19.96], [-8.59, 10.94, 20.52], [-8.54, 4.2, 20.81], [-4.49, 7.92, 22.61], [-4.44, 1.18, 22.9], [-6.0, 6.2, 23.46], [-6.0, 2.86, 23.68], [-6.81, 10.65, 23.72], [-4.6, 4.59, 24.68], [-8.21, 8.92, 24.73], [-8.1, 0.13, 24.95], [-6.64, 7.25, 25.51], [-6.59, 1.86, 25.8], [-6.14, 10.28, 27.74], [-6.31, 4.94, 27.69], [-4.68, 12.01, 28.67], [-4.78, 3.19, 28.3], [-8.27, 7.58, 28.82], [-6.09, 1.54, 29.58], [-6.93, 9.32, 29.79], [-6.64, 6.0, 29.86], [-8.51, 11.08, 30.36], [-8.05, 4.27, 30.84], [-1.99, 10.37, 7.65], [-1.93, 4.96, 7.8], [-0.45, 12.05, 8.5], [-0.37, 3.3, 8.64], [-3.98, 7.64, 8.69], [-1.77, 1.57, 9.63], [-2.56, 9.35, 9.73], [-2.56, 6.02, 9.85], [-4.14, 11.0, 10.55], [-4.09, 4.33, 10.73], [-0.18, 7.92, 12.63], [-0.13, 1.18, 12.91], [-1.69, 6.2, 13.48], [-1.7, 2.86, 13.7], [-2.5, 10.65, 13.74], [-0.29, 4.59, 14.7], [-3.91, 8.92, 14.75], [-3.79, 0.13, 14.97], [-2.34, 7.25, 15.53], [-2.28, 1.86, 15.81], [-2.13, 10.26, 17.62], [-2.08, 4.88, 17.91], [-0.63, 11.99, 18.47], [-0.51, 3.2, 18.69], [-4.12, 7.53, 18.73], [-1.91, 1.47, 19.69], [-2.72, 9.26, 19.74], [-2.72, 5.93, 19.96], [-4.29, 10.94, 20.52], [-4.23, 4.2, 20.81], [-0.18, 7.92, 22.61], [-0.13, 1.18, 22.9], [-1.69, 6.2, 23.46], [-1.7, 2.86, 23.68], [-2.5, 10.65, 23.72], [-0.29, 4.59, 24.68], [-3.91, 8.92, 24.73], [-3.79, 0.13, 24.95], [-2.34, 7.25, 25.51], [-2.28, 1.86, 25.8], [-1.98, 10.31, 27.77], [-1.77, 4.9, 27.91], [-0.49, 12.05, 28.53], [-0.29, 3.25, 28.92], [-3.93, 7.67, 28.75], [-1.77, 1.49, 29.81], [-2.52, 9.31, 29.92], [-2.66, 5.93, 29.85], [-4.12, 10.93, 30.78], [-4.28, 4.22, 30.39], [-10.61, 10.37, 7.65], [-10.54, 4.96, 7.8], [-9.07, 12.05, 8.5], [-8.98, 3.3, 8.64], [-12.59, 7.64, 8.69], [-10.39, 1.57, 9.63], [-11.17, 9.35, 9.73], [-11.17, 6.02, 9.85], [-12.75, 11.0, 10.55], [-12.7, 4.33, 10.73], [-8.8, 7.92, 12.63], [-8.74, 1.18, 12.91], [-10.3, 6.2, 13.48], [-10.31, 2.86, 13.7], [-11.11, 10.65, 13.74], [-8.91, 4.59, 14.7], [-12.52, 8.92, 14.75], [-12.4, 0.13, 14.97], [-10.95, 7.25, 15.53], [-10.89, 1.86, 15.81], [-10.75, 10.26, 17.62], [-10.69, 4.88, 17.91], [-9.24, 11.99, 18.47], [-9.12, 3.2, 18.69], [-12.74, 7.53, 18.73], [-10.53, 1.47, 19.69], [-11.33, 9.26, 19.74], [-11.34, 5.93, 19.96], [-12.9, 10.94, 20.52], [-12.85, 4.2, 20.81], [-8.8, 7.92, 22.61], [-8.74, 1.18, 22.9], [-10.3, 6.2, 23.46], [-10.31, 2.86, 23.68], [-11.11, 10.65, 23.72], [-8.91, 4.59, 24.68], [-12.52, 8.92, 24.73], [-12.4, 0.13, 24.95], [-10.95, 7.25, 25.51], [-10.89, 1.86, 25.8], [-10.65, 10.35, 27.53], [-10.62, 5.04, 28.21], [-9.03, -0.01, 28.3], [-8.95, 3.4, 28.75], [-12.62, 7.61, 28.88], [-10.27, 1.57, 29.73], [-11.08, 9.34, 29.69], [-11.33, 6.06, 30.3], [-12.55, 11.06, 30.56], [-12.89, 4.34, 31.05], [-12.18, 11.95, 52.63], [-12.06, 5.9, 52.63], [-1.02, 3.17, 52.72], [-3.8, 9.24, 52.72], [-11.89, 3.65, 52.86], [-12.31, 9.7, 52.86], [-0.93, 1.16, 52.88], [-3.84, 7.22, 52.9], [-1.35, 5.17, 52.77], [-3.51, 11.24, 52.77], [-4.58, 1.08, 51.19], [-0.19, 7.14, 51.19], [-2.36, 0.35, 51.14], [-2.4, 6.41, 51.14], [-2.37, 2.81, 51.06], [-2.44, 8.88, 51.06], [-4.45, 3.18, 51.09], [-0.36, 9.24, 51.08], [-4.43, 5.29, 50.86], [-0.43, 11.34, 50.86], [-3.62, 11.33, 49.41], [-1.23, 5.27, 49.41], [-3.52, 9.26, 49.25], [-1.28, 3.2, 49.24], [-5.63, 6.45, 49.22], [-5.59, 0.39, 49.22], [-5.65, 8.93, 49.28], [-5.61, 2.88, 49.29], [-3.41, 7.18, 49.11], [-1.35, 1.12, 49.11], [-2.46, 12.05, 47.46], [-2.41, 5.99, 47.46], [-4.53, 3.21, 47.46], [-0.28, 9.27, 47.46], [-2.4, 3.58, 47.46], [-2.41, 9.64, 47.47], [-4.34, 1.14, 47.46], [-0.43, 7.19, 47.46], [-4.72, 5.27, 47.46], [-0.13, 11.33, 47.46], [-1.35, 1.13, 45.79], [-3.41, 7.2, 45.79], [-12.04, 0.38, 45.64], [-12.09, 6.44, 45.64], [-12.08, 2.88, 45.64], [-12.09, 8.94, 45.64], [-1.3, 3.21, 45.64], [-3.51, 9.27, 45.64], [-1.23, 5.27, 45.49], [-3.62, 11.33, 45.49], [-0.39, 11.33, 43.98], [-4.46, 5.27, 43.97], [-0.28, 9.27, 43.82], [-4.53, 3.21, 43.82], [-2.4, 6.44, 43.82], [-2.35, 0.38, 43.82], [-2.41, 8.94, 43.82], [-2.39, 2.88, 43.82], [-0.18, 7.2, 43.67], [-4.59, 1.13, 43.67], [-12.15, 12.05, 42.0], [-12.09, 5.99, 42.0], [-1.3, 3.21, 42.0], [-3.51, 9.27, 42.0], [-12.09, 3.58, 42.0], [-12.1, 9.64, 42.0], [-1.11, 1.14, 42.0], [-3.66, 7.19, 42.0], [-1.49, 5.27, 42.0], [-3.36, 11.33, 42.0], [-4.58, 1.13, 40.33], [-0.18, 7.2, 40.33], [-2.35, 0.38, 40.18], [-2.4, 6.44, 40.18], [-2.39, 2.88, 40.17], [-2.41, 8.94, 40.18], [-4.53, 3.21, 40.18], [-0.28, 9.27, 40.18], [-4.46, 5.27, 40.02], [-0.39, 11.33, 40.02], [-3.62, 11.33, 38.51], [-1.23, 5.27, 38.51], [-3.51, 9.27, 38.36], [-1.3, 3.21, 38.35], [-5.63, 6.44, 38.36], [-5.58, 0.38, 38.36], [-5.64, 8.94, 38.35], [-5.62, 2.88, 38.36], [-3.41, 7.2, 38.21], [-1.36, 1.13, 38.21], [-2.47, 12.04, 36.56], [-2.41, 6.0, 36.57], [-4.53, 3.21, 36.55], [-0.3, 9.27, 36.54], [-2.39, 3.6, 36.53], [-2.45, 9.63, 36.5], [-4.34, 1.14, 36.52], [-0.44, 7.19, 36.53], [-4.74, 5.28, 36.52], [-0.14, 11.32, 36.57], [-1.36, 1.15, 34.94], [-3.4, 7.21, 34.89], [-12.08, 0.36, 34.69], [-12.08, 6.44, 34.67], [-12.08, 2.92, 34.77], [-12.12, 8.94, 34.73], [-1.25, 3.25, 34.73], [-3.55, 9.3, 34.64], [-1.21, 5.34, 34.57], [-3.63, 11.37, 34.54], [-0.66, 11.24, 33.28], [-4.27, 5.25, 33.11], [-0.5, 9.26, 32.99], [-4.31, 3.22, 33.06], [-2.36, 6.48, 33.07], [-2.38, 0.51, 33.06], [-2.58, 8.81, 32.82], [-2.24, 2.83, 32.97], [-0.19, 7.27, 32.69], [-4.53, 1.21, 32.82], [-5.72, 11.95, 52.63], [-5.6, 5.9, 52.63], [-7.48, 3.17, 52.72], [-10.26, 9.24, 52.72], [-5.43, 3.65, 52.86], [-5.85, 9.7, 52.86], [-7.39, 1.16, 52.88], [-10.3, 7.22, 52.9], [-7.81, 5.17, 52.77], [-9.97, 11.24, 52.77], [-11.04, 1.08, 51.19], [-6.65, 7.14, 51.19], [-8.82, 0.35, 51.14], [-8.85, 6.41, 51.14], [-8.83, 2.81, 51.06], [-8.9, 8.88, 51.06], [-10.91, 3.18, 51.09], [-6.82, 9.24, 51.08], [-10.89, 5.29, 50.86], [-6.89, 11.34, 50.86], [-10.08, 11.33, 49.41], [-7.69, 5.27, 49.41], [-9.98, 9.26, 49.25], [-7.74, 3.2, 49.24], [-12.09, 6.45, 49.22], [-12.05, 0.39, 49.22], [-12.11, 8.93, 49.28], [-12.07, 2.88, 49.29], [-9.87, 7.18, 49.11], [-7.81, 1.12, 49.11], [-8.92, 12.05, 47.46], [-8.86, 5.99, 47.46], [-10.99, 3.21, 47.46], [-6.74, 9.27, 47.46], [-8.86, 3.58, 47.46], [-8.87, 9.64, 47.47], [-10.8, 1.14, 47.46], [-6.89, 7.19, 47.46], [-11.18, 5.27, 47.46], [-6.59, 11.33, 47.46], [-7.81, 1.13, 45.79], [-9.87, 7.2, 45.79], [-5.58, 0.38, 45.64], [-5.63, 6.44, 45.64], [-5.62, 2.88, 45.64], [-5.64, 8.94, 45.64], [-7.76, 3.21, 45.64], [-9.97, 9.27, 45.64], [-7.69, 5.27, 45.49], [-10.08, 11.33, 45.49], [-6.85, 11.33, 43.98], [-10.92, 5.27, 43.97], [-6.74, 9.27, 43.82], [-10.99, 3.21, 43.82], [-8.86, 6.44, 43.82], [-8.81, 0.38, 43.82], [-8.87, 8.94, 43.82], [-8.85, 2.88, 43.82], [-6.64, 7.2, 43.67], [-11.04, 1.13, 43.67], [-5.69, 12.05, 42.0], [-5.64, 5.99, 42.0], [-7.76, 3.21, 42.0], [-9.97, 9.27, 42.0], [-5.63, 3.58, 42.0], [-5.64, 9.64, 42.0], [-7.57, 1.14, 42.0], [-10.12, 7.19, 42.0], [-7.95, 5.27, 42.0], [-9.82, 11.33, 42.0], [-11.04, 1.13, 40.33], [-6.64, 7.2, 40.33], [-8.81, 0.38, 40.18], [-8.86, 6.44, 40.18], [-8.85, 2.88, 40.17], [-8.87, 8.94, 40.18], [-10.98, 3.21, 40.18], [-6.74, 9.27, 40.18], [-10.92, 5.27, 40.02], [-6.85, 11.33, 40.02], [-10.08, 11.33, 38.51], [-7.69, 5.27, 38.51], [-9.97, 9.27, 38.36], [-7.76, 3.21, 38.35], [-12.09, 6.44, 38.36], [-12.04, 0.38, 38.36], [-12.1, 8.94, 38.35], [-12.08, 2.88, 38.36], [-9.87, 7.2, 38.21], [-7.82, 1.13, 38.21], [-8.91, 12.03, 36.56], [-8.86, 5.99, 36.56], [-10.97, 3.21, 36.55], [-6.75, 9.26, 36.53], [-8.84, 3.59, 36.53], [-8.9, 9.63, 36.51], [-10.78, 1.13, 36.54], [-6.89, 7.19, 36.51], [-11.19, 5.27, 36.54], [-6.58, 11.31, 36.55], [-7.8, 1.12, 34.91], [-9.88, 7.19, 34.91], [-5.61, 0.36, 34.65], [-5.63, 6.42, 34.63], [-5.63, 2.94, 34.74], [-5.65, 8.92, 34.7], [-7.73, 3.23, 34.7], [-10.02, 9.29, 34.68], [-7.7, 5.33, 34.53], [-10.1, 11.36, 34.58], [-7.05, 11.25, 33.15], [-10.8, 5.22, 33.1], [-6.94, 9.25, 33.0], [-10.88, 3.19, 33.0], [-8.89, 6.5, 33.04], [-8.88, 0.45, 33.08], [-9.02, 8.82, 32.9], [-8.82, 2.75, 33.01], [-6.71, 7.23, 32.67], [-11.06, 1.16, 32.82]], "largest_force_eV_per_A": 0.043}, "run_times": ["structure search with the learned potential PET-MAD and D3 (390 atoms): 2,074 s on 16 vCPUs (AMD EPYC).", "r²SCAN+rVV10 potentials and edges of a bulk crystal in our DFT code (20 atoms): 7 s on 16 vCPUs (AMD EPYC).", "HSE06 band edges of a bulk crystal in our DFT code (20 atoms): 35 s on 16 vCPUs (AMD EPYC).", "r²SCAN+rVV10 potentials and edges of a bulk crystal in our DFT code (30 atoms): 11 s on 16 vCPUs (AMD EPYC).", "HSE06 band edges of a bulk crystal in our DFT code (30 atoms): 59 s on 60 vCPUs (AMD EPYC).", "r²SCAN+rVV10 relaxation of a slab in our DFT code, 3 runs (390 atoms): 15,131 to 21,265 s each on 60 vCPUs (Intel Xeon).", "r²SCAN+rVV10 single point of a slab in our DFT code, 3 runs (390 atoms): 2,668 to 4,683 s each on 60 vCPUs (AMD EPYC, Intel Xeon).", "r²SCAN+rVV10 relaxation of a slab in our DFT code (150 atoms): 396 s on 16 vCPUs (AMD EPYC).", "r²SCAN+rVV10 single point of a slab in our DFT code (150 atoms): 199 s on 16 vCPUs (AMD EPYC).", "r²SCAN+rVV10 relaxation of a slab in our DFT code, 3 runs (240 atoms): 1,616 to 2,421 s each on 16 vCPUs (AMD EPYC).", "r²SCAN+rVV10 single point of a slab in our DFT code, 3 runs (240 atoms): 642 to 898 s each on 16 vCPUs (AMD EPYC)."]}